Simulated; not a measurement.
{"material": "amorphous As₃₈Ge₂₂Se₂₈.₄Te₁₁.₆", "family": "chalcogenide glasses", "design": {"Ge": 22, "As": 38, "Sb": 0, "Si": 0, "Ga": 0, "chalcogens": {"Se": 71, "Te": 29}}, "nominal_atomic_percent": {"As": 38, "Ge": 22, "Se": 28.4, "Te": 11.6}, "method": "One small cell of this glass, which a learned potential quenched from the melt. r²SCAN-D3 in the DFT code relaxed the atoms without spin, in a cell whose volume the potential had set, and HSE06 was run on the result. A gap lies between a cell's highest filled and lowest empty levels at Γ. The gap without tail states leaves about four orbitals per hundred atoms out of each band. The formation energy is from the elements' crystals, with no correction. The quench is many orders of magnitude faster than any real melt's, and the glass has no hydrogen or pores, so a deposited film may be denser or lighter. This composition may crystallise or unmix when it is really melted. In tests r²SCAN-D3 lowered the potential's resting cells by 20 to 75 meV/atom, so the potential's structures are approximate.", "check_against_measurements": "None of these values has been checked against measurements.", "atoms_in_the_cell": {"As": 30, "Ge": 18, "Se": 23, "Te": 9}, "shows_crystalline_order": false, "formation_energy_ev_per_atom": -0.012, "r2scan_gap_ev": 0.839, "r2scan_gap_without_tail_states_ev": 1.401, "hse06_gap_ev": 1.188, "hse06_gap_without_tail_states_ev": 1.804, "relaxation": {"converged": true, "steps": 28, "energy_change_ev": -4.046, "largest_force_left_ev_per_angstrom": 0.056}, "structure_from_the_learned_potential": {"cubic_cell_side_angstrom": 13.301, "positions_angstrom": {"As": [[4.617, 10.365, 8.123], [2.664, 1.223, 7.14], [3.752, 8.048, 8.465], [8.95, 10.252, 3.079], [7.204, 0.962, 9.078], [0.741, 6.34, 1.407], [2.56, 8.85, 5.276], [12.716, 0.915, 7.844], [8.514, 6.146, 2.117], [12.76, 3.259, 7.087], [1.535, 7.593, 11.16], [1.546, 8.846, 7.536], [3.813, 3.952, 10.982], [2.972, 0.593, 9.524], [7.029, 7.665, 9.088], [11.379, 12.883, 2.433], [7.694, 8.539, 1.815], [9.03, 12.736, 9.859], [1.987, 11.153, 2.885], [0.792, 11.151, 7.965], [9.058, 7.04, 12.254], [8.058, 9.286, 12.679], [4.049, 10.8, 5.745], [7.672, 11.966, 4.34], [13.001, 2.879, 11.079], [3.975, 7.025, 6.211], [11.682, 5.416, 4.131], [10.717, 4.389, 7.981], [2.683, 11.415, 9.514], [5.027, 1.576, 6.311]], "Ge": [[1.159, 11.224, 12.854], [0.532, 0.807, 10.072], [5.107, 11.647, 1.042], [0.079, 3.956, 1.199], [6.159, 13.168, 2.808], [0.57, 4.119, 9.121], [6.855, 5.97, 12.347], [13.0, 7.299, 7.107], [11.489, 2.038, 2.658], [10.319, 0.409, 8.03], [3.36, 6.156, 12.046], [11.368, 9.503, 4.135], [8.063, 0.042, 0.066], [6.109, 7.818, 5.246], [9.565, 11.769, 1.208], [9.833, 13.187, 4.373], [10.118, 5.884, 6.007], [2.183, 12.278, 6.299]], "Se": [[8.704, 2.105, 7.517], [0.447, 6.015, 5.254], [11.247, 7.396, 2.825], [2.656, 9.473, 12.273], [6.148, 12.966, 7.303], [1.397, 2.928, 12.744], [10.474, 12.008, 6.348], [10.034, 2.267, 4.529], [13.039, 6.8, 12.576], [3.071, 5.82, 1.091], [5.239, 7.654, 11.953], [2.883, 4.616, 8.861], [10.273, 10.311, 12.79], [6.523, 5.08, 1.207], [4.374, 0.89, 4.075], [7.33, 1.619, 1.681], [11.052, 3.491, 0.831], [0.781, 12.562, 4.395], [12.938, 12.242, 11.317], [6.164, 12.415, 12.276], [0.429, 2.673, 3.157], [9.305, 7.45, 9.873], [12.445, 6.125, 9.156]], "Te": [[5.36, 8.85, 2.915], [7.73, 5.72, 4.716], [9.634, 1.215, 11.642], [13.212, 10.155, 1.617], [6.903, 5.316, 7.874], [7.351, 9.35, 7.004], [6.511, 4.118, 10.505], [2.665, 12.953, 0.931], [10.649, 8.405, 6.668]]}}, "structure_relaxed_by_dft": {"cubic_cell_side_angstrom": 13.301, "positions_angstrom": {"As": [[4.819, 10.732, 8.452], [2.669, 1.335, 7.079], [3.993, 8.42, 8.838], [8.51, 10.241, 2.683], [7.354, 1.244, 8.717], [0.781, 6.045, 1.676], [2.834, 9.101, 5.531], [12.806, 0.96, 7.626], [8.158, 7.103, 1.936], [12.867, 3.371, 7.111], [1.662, 7.557, 11.486], [1.842, 9.034, 7.757], [3.902, 3.913, 11.192], [2.999, 0.829, 9.465], [7.168, 7.748, 8.625], [11.131, 12.567, 2.268], [6.729, 9.13, 1.379], [8.926, 12.808, 9.572], [2.152, 11.252, 3.152], [0.998, 11.251, 8.351], [9.123, 6.815, 12.931], [8.441, 8.923, 11.863], [4.258, 11.024, 6.051], [7.4, 11.899, 4.092], [12.962, 2.902, 10.958], [4.018, 7.219, 6.631], [11.956, 5.431, 4.461], [10.971, 4.627, 8.248], [2.929, 11.662, 9.805], [5.005, 1.718, 6.126]], "Ge": [[0.512, 10.919, 13.076], [0.498, 0.859, 9.9], [4.782, 11.506, 0.834], [0.011, 3.746, 1.165], [5.921, 13.157, 2.538], [0.74, 4.128, 9.141], [6.903, 5.871, 12.637], [0.13, 7.356, 7.147], [11.3, 1.746, 2.401], [10.408, 0.48, 7.826], [3.446, 6.077, 12.354], [11.529, 9.458, 3.83], [7.816, 0.005, 13.073], [5.945, 7.576, 5.149], [9.314, 11.666, 0.853], [9.579, 13.067, 4.163], [10.18, 6.043, 6.14], [2.207, 12.319, 6.46]], "Se": [[9.057, 2.429, 7.37], [0.853, 6.053, 5.312], [11.292, 7.119, 2.905], [2.53, 9.5, 12.565], [6.435, 13.225, 6.908], [1.341, 2.909, 12.618], [10.26, 12.016, 6.213], [9.913, 2.138, 4.294], [13.18, 6.722, 12.815], [3.088, 5.475, 1.324], [5.288, 7.567, 12.243], [3.086, 4.618, 9.002], [10.384, 10.191, 12.562], [6.796, 5.128, 1.634], [4.264, 0.951, 3.961], [7.254, 1.561, 1.459], [10.969, 3.428, 0.749], [0.625, 12.285, 4.678], [12.872, 12.431, 11.178], [5.893, 12.351, 12.08], [0.283, 2.2, 2.947], [9.316, 8.145, 9.7], [12.75, 6.224, 9.18]], "Te": [[4.827, 8.634, 3.06], [6.847, 5.182, 4.882], [9.484, 1.209, 11.474], [0.595, 9.248, 2.576], [6.803, 5.184, 7.738], [7.609, 9.123, 6.429], [6.53, 4.145, 10.779], [2.172, 12.773, 0.923], [11.231, 8.522, 6.634]]}}, "run_times": ["a learned potential's quench at 0.5 K/ps in LAMMPS, 4 melts to a run, 4 runs (399 to 400 atoms): 7,471 to 8,885 s each on 4 vCPUs (AMD EPYC).", "a learned potential's quench of 6 small cells in LAMMPS (78 atoms): 320 s on 4 vCPUs (AMD EPYC).", "r²SCAN-D3 relaxation, 6 runs (78 to 80 atoms): 127 to 554 s each on 16 vCPUs (AMD EPYC, Intel Xeon).", "r²SCAN-D3 single point, 6 runs (78 to 80 atoms): 9 to 18 s each on 16 vCPUs (AMD EPYC).", "HSE06 single point, 6 runs (78 to 80 atoms): 30 to 54 s each on 16 vCPUs (AMD EPYC, Intel Xeon)."]}